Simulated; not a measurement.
{"series": "Selective deposition: Hf(OtBu)₄ [tetrakis(tert-butoxo)hafnium] on a layer of butanal on each surface", "what_changes": "the surface", "about": "These values are gathered from the members' own records, and the series may have further members that aren't given here. A pair of members is compared in the methods that have both. The methods disagree on it if two put it in opposite orders, each by more than any stated margin, and it's otherwise too close to tell if one is within that margin. Signs are counted likewise. A percentage is null where the mean size is within the margin. Agreement between methods doesn't show that they're right.", "quantities": [{"quantity": "the whole precursor's adsorption energy on the full layer, in eV", "methods_and_checks": ["Plane-wave PAW DFT on slabs in the DFT code. Learned potentials proposed the structures, r²SCAN+rVV10 converged them, and any other method is a single point on those. Energies have no zero-point terms. Each member has the fastest of its searched reactions, by transition-state theory at 250 °C and 10 Pa, so the sort can change along the series. A product can fall back until its by-product leaves, or until a further step uses it up, which is assumed to take a second. An H atom that splits off an arriving molecule on a metal is assumed not to return. The layer is one packing in a small periodic cell, on an ideal slab, and a missing molecule repeats in every cell. A real layer has a range of gaps, and boundaries and dirt, and can spread aside to make room. A co-reactant can also change it, as by hydrolysing a silane's remaining ligands. So these numbers don't say whether a real film grows. No barrier in a layer has been checked against a measurement. Forty cases on layers were searched again, from another seed and with twice the effort. In r²SCAN+rVV10, 76 bound states moved by 0.06 eV on average (5% of the binding), and three were lower by 0.2 to 0.9 eV. 126 reactions' tops moved by 0.15 eV (13% of their mean distance from the gas's level): 12 were lower by 0.2 to 1.3 eV, and 14 higher by 0.2 to 1.0. So the fastest rate at 250 °C moved over a hundredfold on 17 of 75 faces. Both searches share their potentials and their rules for sites, and can miss the same path. These are calculated steps on ideal slabs, and no forecast of whether or where a film grows, even where the methods agree. A rule that we built on such steps called 22 of 50 published cases of selective deposition rightly (44%), where always saying “no selectivity” gets 25."], "members": [{"member": "amorphous Si₃N₄ with 4.3 NH₂ and 4.3 NH per nm²", "r²SCAN+rVV10": -1.42, "rev-vdW-DF2": -1.23, "optB88-vdW": -1.86, "HSE06-D3(BJ)": -1.52, "ωB97M-V": -1.64}, {"member": "bare Ru(0001)", "r²SCAN+rVV10": -1.11, "rev-vdW-DF2": -0.91, "optB88-vdW": -1.38}, {"member": "bare W(110)", "r²SCAN+rVV10": -0.79, "rev-vdW-DF2": -0.6, "optB88-vdW": -1.05}], "agreement": {"margin": 0.1, "all methods": {"on_each_member's_sign": {"agree": 3, "disagree": 0}, "on_each_pair's_order": {"agree": 3, "disagree": 0}}, "rev-vdW-DF2 against r²SCAN+rVV10": {"on_each_member's_sign": {"agree": 3, "disagree": 0}, "on_each_pair's_order": {"agree": 3, "disagree": 0}, "mean_difference": 0.193, "mean_absolute_difference_as_percent_of_the_mean_size": 17.5, "mean_absolute_difference_in_changes_between_members_as_percent_of_their_mean_size": 1.6}, "optB88-vdW against r²SCAN+rVV10": {"on_each_member's_sign": {"agree": 3, "disagree": 0}, "on_each_pair's_order": {"agree": 3, "disagree": 0}, "mean_difference": -0.323, "mean_absolute_difference_as_percent_of_the_mean_size": 29.2, "mean_absolute_difference_in_changes_between_members_as_percent_of_their_mean_size": 28.6}}}, {"quantity": "the energy of the fastest reaction's top on the full layer, from the reactants, in eV", "methods_and_checks": ["Plane-wave PAW DFT on slabs in the DFT code. Learned potentials proposed the structures, r²SCAN+rVV10 converged them, and any other method is a single point on those. Energies have no zero-point terms. Each member has the fastest of its searched reactions, by transition-state theory at 250 °C and 10 Pa, so the sort can change along the series. A product can fall back until its by-product leaves, or until a further step uses it up, which is assumed to take a second. An H atom that splits off an arriving molecule on a metal is assumed not to return. The layer is one packing in a small periodic cell, on an ideal slab, and a missing molecule repeats in every cell. A real layer has a range of gaps, and boundaries and dirt, and can spread aside to make room. A co-reactant can also change it, as by hydrolysing a silane's remaining ligands. So these numbers don't say whether a real film grows. No barrier in a layer has been checked against a measurement. Forty cases on layers were searched again, from another seed and with twice the effort. In r²SCAN+rVV10, 76 bound states moved by 0.06 eV on average (5% of the binding), and three were lower by 0.2 to 0.9 eV. 126 reactions' tops moved by 0.15 eV (13% of their mean distance from the gas's level): 12 were lower by 0.2 to 1.3 eV, and 14 higher by 0.2 to 1.0. So the fastest rate at 250 °C moved over a hundredfold on 17 of 75 faces. Both searches share their potentials and their rules for sites, and can miss the same path. These are calculated steps on ideal slabs, and no forecast of whether or where a film grows, even where the methods agree. A rule that we built on such steps called 22 of 50 published cases of selective deposition rightly (44%), where always saying “no selectivity” gets 25."], "members": [{"member": "amorphous Si₃N₄ with 4.3 NH₂ and 4.3 NH per nm²", "note": "N–H* + Hf(OtBu)₄ → N–Hf(OtBu)₃* + tBuOH.", "rev-vdW-DF2": -0.43, "optB88-vdW": -1.1, "HSE06-D3(BJ)": -0.81, "ωB97M-V": -1.01}, {"member": "bare Ru(0001)", "note": "Hf(OtBu)₄ → C₁₆H₃₅HfO₄* + H*, by C–H scission. Somewhere on its path inhibitors have moved across the face, with no barrier calculated for that.", "r²SCAN+rVV10": 0.8, "rev-vdW-DF2": 1.0, "optB88-vdW": 0.48}, {"member": "bare W(110)", "note": "Hf(OtBu)₄ → C₁₆H₃₅HfO₄* + H*, by C–H scission.", "r²SCAN+rVV10": 1.8, "rev-vdW-DF2": 2.09, "optB88-vdW": 1.74}]}, {"quantity": "the whole precursor's adsorption energy on the layer with one molecule missing, in eV", "methods_and_checks": ["Plane-wave PAW DFT on slabs in the DFT code. Learned potentials proposed the structures, r²SCAN+rVV10 converged them, and any other method is a single point on those. Energies have no zero-point terms. Each member has the fastest of its searched reactions, by transition-state theory at 250 °C and 10 Pa, so the sort can change along the series. A product can fall back until its by-product leaves, or until a further step uses it up, which is assumed to take a second. An H atom that splits off an arriving molecule on a metal is assumed not to return. The layer is one packing in a small periodic cell, on an ideal slab, and a missing molecule repeats in every cell. A real layer has a range of gaps, and boundaries and dirt, and can spread aside to make room. A co-reactant can also change it, as by hydrolysing a silane's remaining ligands. So these numbers don't say whether a real film grows. No barrier in a layer has been checked against a measurement. Forty cases on layers were searched again, from another seed and with twice the effort. In r²SCAN+rVV10, 76 bound states moved by 0.06 eV on average (5% of the binding), and three were lower by 0.2 to 0.9 eV. 126 reactions' tops moved by 0.15 eV (13% of their mean distance from the gas's level): 12 were lower by 0.2 to 1.3 eV, and 14 higher by 0.2 to 1.0. So the fastest rate at 250 °C moved over a hundredfold on 17 of 75 faces. Both searches share their potentials and their rules for sites, and can miss the same path. These are calculated steps on ideal slabs, and no forecast of whether or where a film grows, even where the methods agree. A rule that we built on such steps called 22 of 50 published cases of selective deposition rightly (44%), where always saying “no selectivity” gets 25."], "members": [{"member": "bare Ru(0001)", "r²SCAN+rVV10": -1.27, "rev-vdW-DF2": -1.0, "optB88-vdW": -1.57}, {"member": "bare W(110)", "r²SCAN+rVV10": -1.15, "rev-vdW-DF2": -0.95, "optB88-vdW": -1.45}], "agreement": {"margin": 0.1, "all methods": {"on_each_member's_sign": {"agree": 2, "disagree": 0}, "on_each_pair's_order": {"agree": 0, "disagree": 0, "too_close_to_tell": 1}}, "rev-vdW-DF2 against r²SCAN+rVV10": {"on_each_member's_sign": {"agree": 2, "disagree": 0}, "on_each_pair's_order": {"agree": 0, "disagree": 0, "too_close_to_tell": 1}, "mean_difference": 0.235, "mean_absolute_difference_as_percent_of_the_mean_size": 19.4, "mean_absolute_difference_in_changes_between_members_as_percent_of_their_mean_size": 58.3}, "optB88-vdW against r²SCAN+rVV10": {"on_each_member's_sign": {"agree": 2, "disagree": 0}, "on_each_pair's_order": {"agree": 1, "disagree": 0}, "mean_difference": -0.3, "mean_absolute_difference_as_percent_of_the_mean_size": 24.8, "mean_absolute_difference_in_changes_between_members_as_percent_of_their_mean_size": 0.0}}}, {"quantity": "the energy of the fastest reaction's top on the layer with one molecule missing, from the reactants, in eV", "methods_and_checks": ["Plane-wave PAW DFT on slabs in the DFT code. Learned potentials proposed the structures, r²SCAN+rVV10 converged them, and any other method is a single point on those. Energies have no zero-point terms. Each member has the fastest of its searched reactions, by transition-state theory at 250 °C and 10 Pa, so the sort can change along the series. A product can fall back until its by-product leaves, or until a further step uses it up, which is assumed to take a second. An H atom that splits off an arriving molecule on a metal is assumed not to return. The layer is one packing in a small periodic cell, on an ideal slab, and a missing molecule repeats in every cell. A real layer has a range of gaps, and boundaries and dirt, and can spread aside to make room. A co-reactant can also change it, as by hydrolysing a silane's remaining ligands. So these numbers don't say whether a real film grows. No barrier in a layer has been checked against a measurement. Forty cases on layers were searched again, from another seed and with twice the effort. In r²SCAN+rVV10, 76 bound states moved by 0.06 eV on average (5% of the binding), and three were lower by 0.2 to 0.9 eV. 126 reactions' tops moved by 0.15 eV (13% of their mean distance from the gas's level): 12 were lower by 0.2 to 1.3 eV, and 14 higher by 0.2 to 1.0. So the fastest rate at 250 °C moved over a hundredfold on 17 of 75 faces. Both searches share their potentials and their rules for sites, and can miss the same path. These are calculated steps on ideal slabs, and no forecast of whether or where a film grows, even where the methods agree. A rule that we built on such steps called 22 of 50 published cases of selective deposition rightly (44%), where always saying “no selectivity” gets 25."], "members": [{"member": "bare Ru(0001)", "note": "Hf(OtBu)₄ → C₁₆H₃₅HfO₄* + H*, by C–H scission.", "r²SCAN+rVV10": -0.28, "rev-vdW-DF2": 0.09, "optB88-vdW": -0.26}, {"member": "bare W(110)", "note": "Hf(OtBu)₄ → C₁₆H₃₅HfO₄* + H*, by C–H scission.", "r²SCAN+rVV10": -0.14, "rev-vdW-DF2": 0.13, "optB88-vdW": -0.3}], "agreement": {"margin": 0.1, "all methods": {"on_each_member's_sign": {"agree": 0, "disagree": 1, "too_close_to_tell": 1}, "on_each_pair's_order": {"agree": 0, "disagree": 0, "too_close_to_tell": 1}}, "rev-vdW-DF2 against r²SCAN+rVV10": {"on_each_member's_sign": {"agree": 0, "disagree": 1, "too_close_to_tell": 1}, "on_each_pair's_order": {"agree": 0, "disagree": 0, "too_close_to_tell": 1}, "mean_difference": 0.32, "mean_absolute_difference_as_percent_of_the_mean_size": 152.4, "mean_absolute_difference_in_changes_between_members_as_percent_of_their_mean_size": 71.4}, "optB88-vdW against r²SCAN+rVV10": {"on_each_member's_sign": {"agree": 2, "disagree": 0}, "on_each_pair's_order": {"agree": 0, "disagree": 0, "too_close_to_tell": 1}, "mean_difference": -0.07, "mean_absolute_difference_as_percent_of_the_mean_size": 42.9, "mean_absolute_difference_in_changes_between_members_as_percent_of_their_mean_size": 128.6}}}]}